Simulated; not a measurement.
{"formula": "GdNpO5", "space_group": "C2/c", "property": "magnetic ground state among collinear orders", "method": {"name": "r²SCAN", "program": "dft", "known_error": "On compounds whose moments are Gd's in our tests, it told rightly whether a magnet has a net moment or is an antiferromagnet in 74 of 88, and gave a net moment to 14 of the 68 antiferromagnets."}, "notes": ["The moments are spins alone, and a site's is that within a sphere whose radius is about 0.4 of its atom's shortest bond.", "The values with spin–orbit coupling rest on a further run, with no atom moved and the spins started along c. All the others leave it out.", "The gap in r²SCAN is typically 20 to 30% too narrow, by our tests.", "With spin–orbit coupling a gap in r²SCAN is usually too narrow, so it needn't be nearer the real one than the gap without."], "caution": "Some of these results are doubtful; see the notes after them.", "values": {"magnetic_order": "antiferromagnetic", "kind_of_order_is_decided_in_this_method": false, "net_moment_μB_per_formula_unit": 0.0, "site_moments_μB": {"Gd": [6.86, -6.86]}, "with_spin_orbit": {"sizes_of_spin_moments_μB": {"Gd": 6.82}}, "without_it_on_the_same_k_points": {"sizes_of_spin_moments_μB": {"Gd": 6.86}}, "list_of_orders": [{"order": "spins opposed in all of the Gd–Gd pairs at 4.09 Å and half at 5.36 Å", "energy_meV_per_magnetic_atom": -0.3}, {"order": "spins opposed in all of the Gd–Gd pairs at 4.09 Å and none at 5.36 Å", "energy_meV_per_magnetic_atom": -0.2}, {"order": "the ground state's order (spins opposed in all of the Gd–Gd pairs at 4.09 Å and all at 5.36 Å)", "energy_meV_per_magnetic_atom": -0.2}, {"order": "spins opposed in half of the Gd–Gd pairs at 4.09 Å and all at 5.36 Å", "energy_meV_per_magnetic_atom": -0.2}, {"order": "parallel spins", "energy_meV_per_magnetic_atom": 0}]}, "structure": {"cell": {"a": 9.261, "b": 6.553, "c": 8.099, "beta": 115.95}, "sites": [["Gd", "4e", 0, 0.4568, 0.25], ["Np", "4a", 0, 0, 0], ["O", "4e", 0, 0.1086, 0.25], ["O", "8f", 0.0071, 0.2994, 0.9639], ["O", "8f", 0.2259, 0.0119, 0.6162]], "relaxed_in": "r²SCAN", "starting_structure": "a guess, made by putting other elements into another crystal's structure, and relaxing or resizing it with learned potentials"}, "ground_state": {"method": "r²SCAN", "program": "dft", "energy_above_hull_meV_per_atom": 27}, "notes_on_the_results": {"notes": ["By their coarse meshes of k-points, the list's energies can be several meV off.", "The lowest orders that were compared lie within 1 meV per magnetic atom of each other, so in this method the crystal would order only below about 10 K, if at all, unless other pairs of spins couple more strongly.", "The magnetic order is undecided, since the lowest states are too close to rank with confidence. One of them has a net moment of 7.0 μB per formula unit, and the values are for another. Spins are opposed in all of the Gd–Gd pairs at 4.09 Å and in all at 5.36 Å. The spins form alternating (001) layers, 3.6 Å apart.", "This is the lowest state found from ten collinear starts. The list's distances and energies, per Gd, are from rougher runs with fewer k-points, on the structure relaxed from parallel spins. With the full k-points, and relaxed only where that promised a gain, this state lies 0.2 meV per Gd below parallel spins. Relaxing this order promised next to no gain, so its structure is the one to which the parallel start relaxed. The order that is lowest in the list has no final run to set against this one, so the pattern of the opposed spins is in doubt. The list leaves out further states, from −0.2 up."]}}